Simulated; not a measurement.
{"material": "P-4m2 AlInAs₂(100) [zincblende (110)] on R3m BaTiO₃(11-20)", "family": "junctions of semiconductors and insulators", "design": {"substrate": "BaTiO3 R3m", "film": "AlInAs2", "fit": 1}, "method": "One abrupt interface between two stoichiometric slabs in vacuum, at 0 K, with the film strained to the substrate. Indices are on the axes of each space group's standard setting. Each crystal was relaxed beforehand in r²SCAN+rVV10 in VASP. The learned potential PET-MAD ranked its faces and endings, and with D3 chose the arrangement, and but for magnetic metals and some other magnets set the film's thinning and inner displacements and each slab's far face, which DFT holds as they are. r²SCAN+rVV10 in our DFT code (PAW, 480 eV, dipole correction) relaxed up to 6 Å on each side of the interface, and the same atoms of each slab alone, for up to three pairs of endings. The values are those of the pair with the highest work of separation less the cost of its two cuts, which is the potential's less what the bare slabs gain in DFT. Band edges are those of the unstrained bulk crystals in HSE06, plus any spin–orbit shift from r²SCAN in VASP, lined up by the atoms' potentials in each slab's middle, and followed to the interface along any field there.", "check_against_measurements": {"summary": "The valence offsets were compared with published measurements on 103 pairs, whatever face was measured, and the conduction offsets on 40, many of them derived from measured gaps. They were 0.91 and 0.93 eV off (root mean square). Half of the valence offsets were within 0.38 eV, but 19 missed by over 1 eV, and the worst by 3.9 eV. Sorted afterwards, those with a face that is said to be made neutral by a partly filled plane, or with a warning of a field, did no better than predicting no change, and those with a gap of over 6 eV were about 1.2 eV off. The work and the dipole are unchecked. About a fifth of the library was added after this comparison: most of its magnets, ordered alloys and semimetals, every crystal of over 24 atoms, and those with Pr, Nd or a noble gas.", "properties": {"valence offset": {"bar": "missed, with a mean error in a change of 0.92 eV, against a bar of 0.35 and 1.76 for predicting no change", "least_change_taken_as_resolved": "0.95 eV"}, "conduction offset": {"bar": "missed, with a mean error in a change of 0.70 eV, against a bar of 0.35 and 1.42 for predicting no change", "least_change_taken_as_resolved": "0.95 eV"}}}, "warnings": ["Under this face, AlInAs₂'s ordered cell has planes with unlike shares of In and Al, where a random alloy's are alike. So its bare levels and the values belong to this ordering and ending, and needn't be the alloy's.", "AlInAs₂ is a small ordered cell, which stands for a crystal whose mixed atoms are usually disordered. Its gap and band edges may differ from a random one's by a few tenths of an eV.", "Nothing tests how far the two crystals would react in time, or whether this interface could be grown. Other faces, endings or oxygen contents can give very different values."], "caution": "Some of these results are doubtful; see the notes after them.", "substrate": {"formula": "BaTiO3", "space_group": "R3m", "lattice_lengths_A": [5.654, 5.654, 6.944], "face": "(11-20)", "cells_in_the_ending": 1, "outer_planes_before_relaxing": "O, BaTiO at 1.4 Å, O₂ at 2.8 Å (the cut goes through a plane of O₂, and leaves it partly filled, with O)", "on_the_relaxed_bare_face": "each element's outermost atom lies at a depth of 0.0 Å for O, 1.0 Å for Ba and 1.2 Å for Ti", "hse06_gap_eV": 3.67, "r2scan_rvv10_gap_without_spin_orbit_coupling_eV": 2.6, "spin_orbit_coupling_included": true, "bare_ionisation_energy_eV": 7.02, "bare_electron_affinity_eV": 3.35}, "film": {"formula": "AlInAs2", "space_group": "P-4m2", "lattice_lengths_A": [4.14, 4.14, 5.898], "face": "(100)", "cells_in_the_ending": 1, "outer_planes_before_relaxing": "AlAs, InAs at 2.1 Å", "on_the_relaxed_bare_face": "each element's outermost atom lies at a depth of 0.0 Å for As, 0.8 Å for Al and 2.3 Å for In", "note": "The lattice lengths are the unstrained crystal's, and the bare levels the strained film's.", "hse06_gap_eV": 1.4, "r2scan_rvv10_gap_without_spin_orbit_coupling_eV": 1.22, "spin_orbit_coupling_included": true, "bare_ionisation_energy_eV": 5.33, "bare_electron_affinity_eV": 3.93}, "fit": "1 cell of AlInAs₂(100) on 1 of BaTiO₃(11-20), with [010] along [1-10-1], in 22.7 Å² and 59 atoms; the film is strained by −3.3% and −4.0% in the plane and +2.9% along its normal", "values": {"valence_offset_eV": 3.5, "conduction_offset_eV": 1.23, "work_of_separation_J_per_m2": 1.56, "shortest_distance_across_A": 1.81, "interface_dipole_eV": 1.81, "alignment": "staggered (type II), with the lower conduction edge in BaTiO₃ and the higher valence edge in AlInAs₂"}, "standard_errors": {"valence_offset_eV": 0.2, "conduction_offset_eV": 0.2, "interface_dipole_eV": 0.2}, "definitions": {"valence_offset_eV": "The film's valence edge less the substrate's.", "conduction_offset_eV": "The film's conduction edge less the substrate's.", "work_of_separation_J_per_m2": "The energy to part the interface into two relaxed slabs, with the film still strained.", "shortest_distance_across_A": "The shortest distance between an atom of the substrate and one of the film.", "interface_dipole_eV": "How far joining raises the film's levels against the substrate's, from where a common vacuum level puts them.", "standard_errors": "Rough allowances for tied endings, a field in a slab, charge in r²SCAN's bands or a semimetal's gap on the k-mesh. They aren't statistical, and leave out the method's own error."}, "search": ["the learned potential PET-MAD, with D3's dispersion, relaxed 32 placings of 2 pairs of endings, and has a work of separation of 1.66 J/m² for this one", "BaTiO₃ ends, before relaxing and in one cell of its face, in O, BaTiO at 1.4 Å, O₂ at 2.8 Å (the cut goes through a plane of O₂, and leaves it partly filled, with O)", "AlInAs₂ ends, before relaxing and in one cell of its face, in AlAs, InAs at 2.1 Å", "AlInAs₂'s indices are on its ordered cell's axes, and its (100) is the (110) face of its parent zincblende"], "other_endings": ["in the same DFT with AlInAs₂ ending in InAs, AlAs at 2.1 Å, which ranks 0.47 J/m² behind: valence offset +3.36 eV, conduction offset +1.10 eV, dipole +1.53 eV and work of separation 1.08 J/m², with a bare ionisation energy of 5.18 eV for AlInAs₂ and In–O nearest across (its joined cell's furthest atom, of Ba, moved 0.25 Å; less sure, for charge in r²SCAN's own bands)"], "bonding": "shortest distance across 1.81 Å (Al–O, the film's atom first); contacts within 1.17 times their covalent radii and 0.7 Å of both atoms' shortest: Al–O 4.4 per nm² at 1.81 Å, As–Ba 4.4 per nm² at 3.20 Å", "structure": {"cell_A": [[4.002, 0.0, 0.0], [0.015, 5.664, 0.0], [0.0, 0.0, 60.48]], "symbols": "O Ba Ti O O O Ba Ti O O O Ba Ti O O O Ba Ti O O O Ba Ti O O O Ba Ti O O O Ba Ti O O In As Al As In As Al As In As Al As In As Al As In As Al As In As Al As", "substrate_atoms": 35, "positions_from_the_learned_potential_A": [[1.98, 4.23, 7.91], [4.0, 5.64, 8.94], [2.0, 3.03, 9.16], [3.96, 2.67, 9.09], [1.97, 4.16, 10.58], [1.96, 1.24, 10.43], [4.01, 2.82, 11.94], [2.06, 0.08, 11.88], [3.94, 5.61, 11.89], [1.96, 1.34, 13.3], [1.97, 4.17, 13.34], [4.01, 5.66, 14.74], [2.05, 2.89, 14.74], [3.94, 2.77, 14.74], [1.97, 4.17, 16.13], [1.96, 1.34, 16.17], [4.01, 2.83, 17.56], [2.04, 0.05, 17.56], [3.95, 5.6, 17.56], [1.96, 1.34, 18.96], [1.97, 4.17, 18.99], [4.01, 5.66, 20.39], [2.05, 2.89, 20.39], [3.94, 2.77, 20.39], [1.97, 4.17, 21.81], [1.97, 1.33, 21.9], [0.01, 2.79, 23.17], [2.06, 0.02, 23.24], [3.93, 5.58, 23.26], [1.93, 1.19, 24.77], [1.96, 4.12, 24.62], [4.01, 5.49, 26.24], [2.08, 2.83, 25.88], [3.91, 2.67, 25.89], [1.92, 3.9, 27.42], [3.91, 5.52, 51.9], [1.9, 4.1, 52.57], [1.89, 3.13, 50.31], [3.89, 1.77, 50.21], [3.89, 0.28, 48.07], [1.9, 4.32, 48.12], [1.9, 3.13, 45.98], [3.9, 1.78, 45.98], [3.89, 0.3, 43.85], [1.9, 4.35, 43.85], [1.9, 3.13, 41.72], [3.9, 1.78, 41.72], [3.89, 0.3, 39.59], [1.9, 4.35, 39.59], [1.9, 3.13, 37.46], [3.9, 1.78, 37.46], [3.89, 0.3, 35.33], [1.9, 4.35, 35.34], [1.89, 3.13, 33.2], [3.89, 1.77, 33.22], [3.88, 0.32, 31.05], [1.9, 4.36, 31.11], [1.9, 3.05, 29.02], [3.89, 1.66, 28.89]], "relaxed_positions_A": [[1.98, 4.23, 7.91], [4.0, 5.64, 8.94], [2.0, 3.03, 9.16], [3.96, 2.67, 9.09], [1.97, 4.16, 10.58], [1.96, 1.24, 10.43], [4.01, 2.82, 11.94], [2.06, 0.08, 11.88], [3.94, 5.61, 11.89], [1.96, 1.34, 13.3], [1.97, 4.17, 13.34], [4.01, 5.66, 14.74], [2.05, 2.89, 14.74], [3.94, 2.77, 14.74], [1.97, 4.17, 16.13], [1.96, 1.34, 16.17], [4.01, 2.83, 17.56], [2.04, 0.05, 17.56], [3.95, 5.6, 17.56], [1.96, 1.34, 18.96], [1.97, 4.17, 18.99], [4.01, 5.66, 20.39], [2.05, 2.89, 20.39], [3.94, 2.77, 20.39], [1.97, 4.17, 21.79], [1.96, 1.34, 21.87], [0.01, 2.79, 23.17], [2.06, 0.02, 23.23], [3.93, 5.59, 23.24], [1.93, 1.2, 24.75], [1.96, 4.13, 24.61], [4.01, 5.5, 26.24], [2.08, 2.85, 25.88], [3.92, 2.69, 25.85], [1.93, 3.93, 27.4], [3.89, 5.51, 51.9], [1.89, 4.09, 52.57], [1.88, 3.12, 50.31], [3.88, 1.77, 50.21], [3.87, 0.27, 48.07], [1.88, 4.32, 48.13], [1.88, 3.12, 45.98], [3.88, 1.78, 45.98], [3.88, 0.29, 43.85], [1.89, 4.35, 43.85], [1.88, 3.12, 41.72], [3.88, 1.78, 41.72], [3.88, 0.29, 39.59], [1.89, 4.35, 39.59], [1.88, 3.12, 37.46], [3.88, 1.78, 37.46], [3.88, 0.29, 35.33], [1.89, 4.35, 35.34], [1.88, 3.12, 33.2], [3.88, 1.76, 33.21], [3.87, 0.33, 31.04], [1.88, 4.36, 31.09], [1.88, 3.07, 29.0], [3.88, 1.68, 28.85]], "largest_force_eV_per_A": 0.032}, "notes_on_the_results": {"warnings": ["The slab of BaTiO₃ carries a field, by which its levels are put 0.14 eV lower at the interface than in its middle. The values are less sure for that.", "BaTiO₃'s bare levels, and so the dipole, are those of its partly filled plane, and may be far from a real surface's. So may the line-up, where the crystals hardly bond.", "In r²SCAN's narrower gaps the two crystals' bands overlap, so charge that passes between them may make the offsets too small."]}, "run_times": ["structure search with the learned potential PET-MAD and D3 (59 atoms): 115 s on 16 vCPUs (Intel Xeon).", "r²SCAN+rVV10 potentials and edges of a bulk crystal in our DFT code, 2 runs (4 to 5 atoms): 4 to 8 s each on 16 vCPUs (AMD EPYC, Intel Xeon).", "HSE06 band edges of a bulk crystal in our DFT code, 2 runs (4 to 5 atoms): 6 to 7 s each on 16 vCPUs (AMD EPYC).", "r²SCAN+rVV10 relaxation of a slab in our DFT code, 5 runs (24 to 59 atoms): 55 to 305 s each on 16 vCPUs (AMD EPYC, Intel Xeon).", "r²SCAN+rVV10 single point of a slab in our DFT code, 5 runs (24 to 59 atoms): 29 to 105 s each on 16 vCPUs (Intel Xeon)."]}